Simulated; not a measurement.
{"material": "Im-3m Mo(100) on I4/mmm Ca₄As₂O(001)", "family": "metals on semiconductors and insulators", "design": {"substrate": "Ca4As2O", "film": "Mo", "fit": 1}, "method": "One abrupt interface between two stoichiometric slabs in vacuum, at 0 K, with the film strained to the substrate. Indices are on the axes of each space group's standard setting. Each crystal was relaxed beforehand in r²SCAN+rVV10 in VASP. The learned potential PET-MAD ranked its faces and endings, and with D3 chose the arrangement, and but for magnetic metals and some other magnets set the film's thinning and inner displacements and each slab's far face, which DFT holds as they are. r²SCAN+rVV10 in our DFT code (PAW, 480 eV, dipole correction) relaxed up to 6 Å on each side of the interface, and the same atoms of each slab alone, for up to three pairs of endings. The values are those of the pair with the highest work of separation less the cost of its two cuts, which is the potential's less what the bare slabs gain in DFT. Band edges are those of the unstrained bulk crystals in HSE06, plus any spin–orbit shift from r²SCAN in VASP, lined up by the atoms' potentials in each slab's middle, and followed to the interface along any field there.", "check_against_measurements": {"summary": "The barriers were compared with published measurements on 249 pairs, whatever face was measured and with a pair's two barriers related by its measured gap, and were 0.45 eV off for electrons and 0.53 for holes (root mean square), with the largest misses on wide gaps. Their differences between two substrates under one metal beat predicting none, though for electrons only narrowly without the gaps of over 5 eV, but those between two metals on one substrate didn't: they were 0.44 eV off against 0.38, though 70% of those measured at 0.2 eV or more had the right sign. The works were compared with those of 62 pairs, mostly from liquid drops on ceramics or glass and then raised by 28% (the median by which the solid metals' calculated surface energies exceed their liquids' measured surface tensions), and were 0.76 J/m² too high on average, most of all on nitrides, SiC and diamond, and their differences were worse than predicting none (1.04 against 0.54 J/m²). The dipole is unchecked. Where two metals' barriers were calculated to differ by 0.65 eV or more, the measured difference was typically a third of that, so a ranking of metals is the calculation's, and may not hold in real contacts. The 25 electron barriers that were calculated at 0.6 eV or less, with 1.5 eV or more for holes, were 0.5 eV too low on average. About a fifth of the library was added after this comparison: most of its magnets, ordered alloys and semimetals, every crystal of over 24 atoms, and those with Pr, Nd or a noble gas. Eleven electron barriers with those metals, seven of them Cr's, were then 0.77 eV off, or 0.43 without Cr on BN, which was 2.2 eV too low. Three more were stopped unfinished.", "properties": {"electron barrier": {"bar": "missed, with an error in a change of substrate of 0.63 eV, against a bar of 0.40 and 1.31 for predicting no change", "least_change_taken_as_resolved": "0.65 eV"}, "hole barrier": {"bar": "missed, with an error in a change of substrate of 0.80 eV, against a bar of 0.40 and 1.71 for predicting no change", "least_change_taken_as_resolved": "0.8 eV"}}, "failed": {"a barrier's change between two metals on one substrate": "an error of 0.44 eV, against a bar of 0.40 and 0.38 for predicting no change", "work of separation": "an error in a change of 1.04 J/m², against a bar of 0.45 and 0.54 for predicting no change"}}, "known_limit": "Against measurements of liquid metals on crystals with a gap, this method's works of separation did worse than predicting no change. They are those of ideal, clean faces, and can be many times the measured ones, above all on diamond, SiC and nitrides. Our DFT code often warns that a k-mesh, which is shifted off Γ, lacks the crystal's symmetry. For 107 bulk crystals with that warning, the HSE06 gaps were within 0.1 eV of VASP's. Its effect on the slabs is untested.", "warnings": ["Nothing tests how far the two crystals would react in time, or whether this interface could be grown. Other faces, endings or oxygen contents can give very different values."], "caution": "Some of these results are doubtful; see the notes after them.", "substrate": {"formula": "Ca4As2O", "space_group": "I4/mmm", "lattice_lengths_A": [4.53, 4.53, 15.358], "face": "(001)", "cells_in_the_ending": 1, "outer_planes_before_relaxing": "Ca, As at 0.5 Å, Ca₂O at 2.6 Å", "on_the_relaxed_bare_face": "each element's outermost atom lies at a depth of 0.0 Å for Ca, 0.4 Å for As and 2.5 Å for O", "hse06_gap_eV": 1.86, "r2scan_rvv10_gap_without_spin_orbit_coupling_eV": 1.55, "spin_orbit_coupling_included": true, "bare_ionisation_energy_eV": 3.91, "bare_electron_affinity_eV": 2.05}, "film": {"formula": "Mo", "space_group": "Im-3m", "lattice_lengths_A": [3.149, 3.149, 3.149], "face": "(100)", "cells_in_the_ending": 1, "outer_planes_before_relaxing": "Mo, Mo at 1.6 Å", "note": "The lattice lengths are the unstrained crystal's, and the bare levels the strained film's.", "bare_work_function_eV": 3.87}, "fit": "2 cells of Mo(100) on 1 of Ca₄As₂O(001), with [011] along [010], in 20.5 Å² and 37 atoms; the film is strained by +1.7% and +1.7% in the plane and −1.0% along its normal", "values": {"electron_barrier_eV": -0.04, "hole_barrier_eV": 1.9, "work_of_separation_J_per_m2": 2.07, "shortest_distance_across_A": 2.9, "interface_dipole_eV": 1.86}, "standard_errors": {"electron_barrier_eV": 0.2, "hole_barrier_eV": 0.2, "interface_dipole_eV": 0.2}, "definitions": {"electron_barrier_eV": "The substrate's conduction edge less the Fermi level.", "hole_barrier_eV": "The Fermi level less the substrate's valence edge.", "work_of_separation_J_per_m2": "The energy to part the interface into two relaxed slabs, with the film still strained.", "shortest_distance_across_A": "The shortest distance between an atom of the substrate and one of the film.", "interface_dipole_eV": "How far joining raises the film's levels against the substrate's, from where a common vacuum level puts them.", "standard_errors": "Rough allowances for tied endings, a field in a slab, charge in r²SCAN's bands or a semimetal's gap on the k-mesh. They aren't statistical, and leave out the method's own error."}, "search": ["the learned potential PET-MAD, with D3's dispersion, relaxed 32 placings, and has a work of separation of 2.12 J/m² for this one", "Ca₄As₂O ends, before relaxing and in one cell of its face, in Ca, As at 0.5 Å, Ca₂O at 2.6 Å"], "other_endings": [], "bonding": "shortest distance across 2.90 Å (Mo–As, the film's atom first); contacts within 1.17 times their covalent radii and 0.7 Å of both atoms' shortest: Mo–As 19.5 per nm² at 2.90 Å, Mo–Ca 24.4 per nm² at 2.97–3.33 Å", "structure": {"cell_A": [[4.53, 0.0, 0.0], [0.0, 4.53, 0.0], [0.0, 0.0, 46.08]], "symbols": "Ca As Ca Ca O As Ca Ca As Ca Ca O As Ca Ca As Ca Ca O As Ca Mo Mo Mo Mo Mo Mo Mo Mo Mo Mo Mo Mo Mo Mo Mo Mo", "substrate_atoms": 21, "positions_from_the_learned_potential_A": [[0.0, 0.0, 6.68], [2.26, 2.26, 7.08], [2.26, 0.0, 9.19], [4.53, 2.27, 9.2], [4.53, 4.53, 9.15], [2.27, 2.27, 11.3], [0.0, 0.0, 11.82], [2.27, 2.27, 14.24], [0.0, 0.0, 14.77], [0.0, 2.27, 16.87], [2.27, 0.0, 16.87], [2.27, 2.27, 16.87], [4.53, 4.53, 18.97], [2.27, 2.27, 19.5], [0.0, 0.0, 21.92], [2.27, 2.27, 22.45], [2.26, 0.0, 24.49], [4.53, 2.27, 24.49], [4.53, 4.53, 24.48], [2.27, 2.27, 26.98], [0.01, 0.0, 26.86], [0.01, 0.01, 39.4], [0.0, 2.27, 38.09], [0.0, 0.0, 36.45], [4.53, 2.27, 34.94], [0.0, 0.0, 33.33], [4.53, 2.27, 31.84], [0.0, 4.53, 30.18], [0.01, 2.27, 28.79], [2.27, 2.27, 39.4], [2.27, 0.0, 38.09], [2.27, 2.27, 36.45], [2.26, 0.0, 34.94], [2.26, 2.27, 33.33], [2.26, 0.0, 31.84], [2.27, 2.27, 30.22], [2.27, 0.0, 28.79]], "relaxed_positions_A": [[0.0, 0.0, 6.68], [2.26, 2.26, 7.08], [2.26, 0.0, 9.19], [4.53, 2.27, 9.2], [4.53, 4.53, 9.15], [2.27, 2.27, 11.3], [0.0, 0.0, 11.82], [2.27, 2.27, 14.24], [0.0, 0.0, 14.77], [0.0, 2.27, 16.87], [2.27, 0.0, 16.87], [2.27, 2.27, 16.87], [4.53, 4.53, 18.97], [2.27, 2.27, 19.5], [0.0, 0.0, 21.92], [2.27, 2.27, 22.45], [2.27, 0.0, 24.52], [4.53, 2.27, 24.52], [4.53, 4.53, 24.44], [2.27, 2.27, 26.97], [0.0, 0.0, 26.87], [0.01, 0.01, 39.38], [0.0, 2.27, 38.07], [0.0, 0.0, 36.42], [4.53, 2.27, 34.91], [0.0, 0.0, 33.3], [4.53, 2.27, 31.81], [0.0, 4.53, 30.2], [0.0, 2.27, 28.79], [2.27, 2.27, 39.38], [2.27, 0.0, 38.07], [2.27, 2.27, 36.42], [2.27, 0.0, 34.91], [2.27, 2.27, 33.3], [2.27, 0.0, 31.81], [2.27, 2.27, 30.2], [2.27, 0.0, 28.79]], "largest_force_eV_per_A": 0.029}, "notes_on_the_results": {"warnings": ["The Fermi level has reached r²SCAN's own conduction band, whose carriers hold it back, so the barriers are less sure. The edges are read just behind the relaxed atoms.", "A negative barrier's size isn't reliable, since the edges were corrected after the charge had settled, and the k-mesh misses the band's extremum. It means that there is little or no barrier, and that the other is about the gap."]}, "run_times": ["structure search with the learned potential PET-MAD and D3 (37 atoms): 93 s on 16 vCPUs (AMD EPYC).", "r²SCAN+rVV10 potentials and edges of a bulk crystal in our DFT code (7 atoms): 5 s on 16 vCPUs (AMD EPYC).", "HSE06 band edges of a bulk crystal in our DFT code (7 atoms): 9 s on 16 vCPUs (AMD EPYC).", "r²SCAN+rVV10 relaxation of a slab in our DFT code, 3 runs (16 to 37 atoms): 44 to 97 s each on 16 vCPUs (Intel Xeon).", "r²SCAN+rVV10 single point of a slab in our DFT code, 3 runs (16 to 37 atoms): 16 to 138 s each on 16 vCPUs (Intel Xeon)."]}